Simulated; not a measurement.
{"series": "Pairs of N on a site of O with a defect on a site of O in monoclinic HfO2, at the charge +1", "what_changes": "the partner", "about": "These values are gathered from the members' own records, and the series may have further members that aren't given here. A pair of members is compared in the methods that have both. The methods disagree on it if two put it in opposite orders, each by more than any stated margin, and it's otherwise too close to tell if one is within that margin. Signs are counted likewise. A percentage is null where the mean size is within the margin. Agreement between methods doesn't show that they're right.", "quantities": [{"quantity": "the relaxation volume with the Fermi level tied to the conduction band's edge, in Å³", "methods_and_checks": ["Plane-wave PAW DFT, from supercells' stresses, with each method on its own lattice. Against measurements, and as a share of their mean size, HSE06 missed the volumes of 12 dopants in Si, Ge, GaAs and diamond by 20% on average, the pressure shifts of 16 levels in Si, Ge, GaAs and InP by 19%, and the traceless dipoles of 6 defects in Si and diamond by 26%, with every clear sign right. Most of those levels' shifts are largely the band's own. No other host was checked, and so no oxide or nitride."], "members": [{"member": "C on a site of O", "HSE06": 1.2, "DD-r²SCAN": 2.6, "r²SCAN": 2.5}, {"member": "S on a site of O", "HSE06": 7.0, "DD-r²SCAN": 7.6, "r²SCAN": 7.6}, {"member": "a vacancy of O", "HSE06": 0.6, "DD-r²SCAN": 2.1, "r²SCAN": 1.7}], "agreement": {"margin": 0.7, "all methods": {"on_each_member's_sign": {"agree": 2, "disagree": 0, "too_close_to_tell": 1}, "on_each_pair's_order": {"agree": 2, "disagree": 0, "too_close_to_tell": 1}}, "DD-r²SCAN against HSE06": {"on_each_member's_sign": {"agree": 2, "disagree": 0, "too_close_to_tell": 1}, "on_each_pair's_order": {"agree": 2, "disagree": 0, "too_close_to_tell": 1}, "mean_difference": 1.17, "mean_absolute_difference_as_percent_of_the_mean_size": 39.8, "mean_absolute_difference_in_changes_between_members_as_percent_of_their_mean_size": 14.1}, "r²SCAN against HSE06": {"on_each_member's_sign": {"agree": 2, "disagree": 0, "too_close_to_tell": 1}, "on_each_pair's_order": {"agree": 2, "disagree": 0, "too_close_to_tell": 1}, "mean_difference": 1.0, "mean_absolute_difference_as_percent_of_the_mean_size": 34.1, "mean_absolute_difference_in_changes_between_members_as_percent_of_their_mean_size": 10.9}}}]}